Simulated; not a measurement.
{"material": "P6₃/mmc MoSe₂(0001) on P4/nmm Bi₂OS₂(001)", "family": "junctions of semiconductors and insulators", "design": {"substrate": "Bi2OS2", "film": "MoSe2", "fit": 1}, "method": "One abrupt interface between two stoichiometric slabs in vacuum, at 0 K, with the film strained to the substrate. Indices are on the axes of each space group's standard setting. Each crystal was relaxed beforehand in r²SCAN+rVV10 in VASP. The learned potential PET-MAD ranked its faces and endings, and with D3 chose the arrangement, and but for magnetic metals and some other magnets set the film's thinning and inner displacements and each slab's far face, which DFT holds as they are. r²SCAN+rVV10 in our DFT code (PAW, 480 eV, dipole correction) relaxed up to 6 Å on each side of the interface, and the same atoms of each slab alone, for up to three pairs of endings. The values are those of the pair with the highest work of separation less the cost of its two cuts, which is the potential's less what the bare slabs gain in DFT. Band edges are those of the unstrained bulk crystals in HSE06, plus any spin–orbit shift, lined up by the atoms' potentials in each slab's middle, and followed to the interface along any field there. The spin–orbit shifts of Bi₂OS₂ are HSE06's own, on that build. They're how far the whole zone's edges move, against the mean potential, when the coupling is turned on. The spin–orbit shifts of MoSe₂ are from r²SCAN in VASP.", "check_against_measurements": {"summary": "The valence offsets were compared with published measurements on 103 pairs, whatever face was measured, and the conduction offsets on 40, many of them derived from measured gaps. They were 0.91 and 0.93 eV off (root mean square). Half of the valence offsets were within 0.38 eV, but 19 missed by over 1 eV, and the worst by 3.9 eV. Sorted afterwards, those with a face that is said to be made neutral by a partly filled plane, or with a warning of a field, did no better than predicting no change, and those with a gap of over 6 eV were about 1.2 eV off. The work and the dipole are unchecked. About a fifth of the library was added after this comparison: most of its magnets, ordered alloys and semimetals, every crystal of over 24 atoms, and those with Pr, Nd or a noble gas.", "properties": {"valence offset": {"bar": "missed, with a mean error in a change of 0.92 eV, against a bar of 0.35 and 1.76 for predicting no change", "least_change_taken_as_resolved": "0.95 eV"}, "conduction offset": {"bar": "missed, with a mean error in a change of 0.70 eV, against a bar of 0.35 and 1.42 for predicting no change", "least_change_taken_as_resolved": "0.95 eV"}}}, "warnings": ["Nothing tests how far the two crystals would react in time, or whether this interface could be grown. Other faces, endings or oxygen contents can give very different values."], "caution": "Some of these results are doubtful; see the notes after them.", "substrate": {"formula": "Bi2OS2", "space_group": "P4/nmm", "lattice_lengths_A": [3.951, 3.951, 13.92], "face": "(001)", "cells_in_the_ending": 1, "outer_planes_before_relaxing": "S, Bi at 0.4 Å, S at 2.9 Å", "on_the_relaxed_bare_face": "each element's outermost atom lies at a depth of 0.0 Å for S, 0.3 Å for Bi and 5.4 Å for O", "hse06_gap_eV": 0.66, "r2scan_rvv10_gap_without_spin_orbit_coupling_eV": 1.16, "spin_orbit_coupling_included": true, "bare_ionisation_energy_eV": 5.42, "bare_electron_affinity_eV": 4.76}, "film": {"formula": "MoSe2", "space_group": "P6_3/mmc", "lattice_lengths_A": [3.31, 3.31, 13.126], "face": "(0001)", "cells_in_the_ending": 1, "outer_planes_before_relaxing": "Se, Mo at 1.7 Å", "on_the_relaxed_bare_face": "each element's outermost atom lies at a depth of 0.0 Å for Se and 1.7 Å for Mo", "note": "The lattice lengths are the unstrained crystal's, and the bare levels the strained film's.", "hse06_gap_eV": 1.39, "r2scan_rvv10_gap_without_spin_orbit_coupling_eV": 1.0, "spin_orbit_coupling_included": true, "bare_ionisation_energy_eV": 5.36, "bare_electron_affinity_eV": 3.97}, "fit": "5 cells of MoSe₂(0001) on 3 of Bi₂OS₂(001), with [1-100] along [110], in 46.8 Å² and 120 atoms; the film is strained by +1.3% and −2.5% in the plane and +0.6% along its normal", "values": {"valence_offset_eV": 0.08, "conduction_offset_eV": 0.81, "work_of_separation_J_per_m2": 0.37, "shortest_distance_across_A": 3.68, "interface_dipole_eV": 0.03, "alignment": "between types I and II, as the two valence edges are nearly level"}, "standard_errors": {}, "definitions": {"valence_offset_eV": "The film's valence edge less the substrate's.", "conduction_offset_eV": "The film's conduction edge less the substrate's.", "work_of_separation_J_per_m2": "The energy to part the interface into two relaxed slabs, with the film still strained.", "shortest_distance_across_A": "The shortest distance between an atom of the substrate and one of the film.", "interface_dipole_eV": "How far joining raises the film's levels against the substrate's, from where a common vacuum level puts them."}, "search": ["the learned potential PET-MAD, with D3's dispersion, relaxed 32 placings, and has a work of separation of 0.35 J/m² for this one", "Bi₂OS₂ ends, before relaxing and in one cell of its face, in S, Bi at 0.4 Å, S at 2.9 Å", "MoSe₂ ends, before relaxing and in one cell of its face, in Se, Mo at 1.7 Å"], "other_endings": [], "bonding": "shortest distance across 3.68 Å (Se–S, the film's atom first); contacts within 1.17 times their covalent radii and 0.7 Å of both atoms' shortest: none", "structure": {"cell_A": [[3.951, 3.951, 0.0], [-7.902, 3.951, 0.0], [0.0, 0.0, 64.8]], "symbols": "S Bi S Bi O O Bi S Bi S S Bi S Bi O O Bi S Bi S S Bi S Bi O O Bi S Bi S S Bi S Bi O O Bi S Bi S S Bi S Bi O O Bi S Bi S S Bi S Bi O O Bi S Bi S Se Mo Se Se Mo Se Se Mo Se Se Mo Se Se Mo Se Se Mo Se Se Mo Se Se Mo Se Se Mo Se Se Mo Se Se Mo Se Se Mo Se Se Mo Se Se Mo Se Se Mo Se Se Mo Se Se Mo Se Se Mo Se Se Mo Se Se Mo Se", "substrate_atoms": 60, "positions_from_the_learned_potential_A": [[-3.95, 5.93, 6.8], [-1.98, 3.95, 7.15], [-1.97, 3.95, 9.63], [-3.95, 5.93, 10.97], [-3.95, 3.95, 12.22], [-1.98, 5.93, 12.22], [-1.98, 3.95, 13.48], [-3.95, 5.93, 14.83], [-3.95, 5.93, 17.33], [-1.98, 3.95, 17.69], [-3.95, 5.93, 20.67], [-1.98, 3.95, 21.03], [-1.98, 3.95, 23.54], [-3.95, 5.93, 24.89], [-3.95, 3.95, 26.14], [-1.98, 5.93, 26.14], [-1.98, 3.95, 27.4], [-3.95, 5.92, 28.72], [-3.95, 5.94, 31.21], [-1.95, 3.94, 31.51], [0.0, 1.98, 6.8], [-5.93, 3.95, 7.15], [-5.93, 3.95, 9.63], [0.0, 1.98, 10.97], [0.0, 0.0, 12.22], [1.98, 1.98, 12.22], [-5.93, 3.95, 13.48], [0.0, 1.98, 14.83], [0.0, 1.98, 17.33], [-5.93, 3.95, 17.69], [0.0, 1.98, 20.67], [-5.93, 3.95, 21.03], [-5.93, 3.95, 23.54], [0.0, 1.98, 24.89], [0.0, 0.0, 26.14], [1.98, 1.98, 26.14], [-5.93, 3.95, 27.4], [-0.0, 1.97, 28.71], [0.0, 1.99, 31.2], [-5.92, 3.93, 31.51], [-3.95, 1.98, 6.8], [1.97, 3.95, 7.15], [1.98, 3.95, 9.63], [0.0, 5.93, 10.97], [0.0, 3.95, 12.22], [-1.98, 1.98, 12.22], [1.98, 3.95, 13.48], [0.0, 5.93, 14.83], [0.0, 5.93, 17.33], [1.98, 3.95, 17.69], [0.0, 5.93, 20.67], [1.98, 3.95, 21.03], [1.98, 3.95, 23.54], [0.0, 5.93, 24.89], [0.0, 3.95, 26.14], [-1.98, 1.98, 26.14], [1.98, 3.95, 27.4], [-0.0, 5.92, 28.72], [-3.95, 1.99, 31.21], [1.95, 3.9, 31.51], [-0.55, 5.7, 58.0], [1.28, 5.16, 56.33], [-0.56, 5.7, 54.68], [1.29, 5.17, 51.38], [-0.54, 5.71, 49.71], [1.29, 5.17, 48.05], [-0.55, 5.7, 44.78], [1.28, 5.16, 43.11], [-0.55, 5.7, 41.45], [0.01, 3.9, 38.22], [-1.82, 4.44, 36.57], [0.01, 3.91, 34.91], [-6.88, 4.12, 58.0], [-5.04, 3.58, 56.33], [-6.88, 4.12, 54.68], [-5.03, 3.59, 51.38], [-6.86, 4.12, 49.71], [-5.03, 3.59, 48.05], [-6.87, 4.12, 44.78], [-5.04, 3.58, 43.11], [-6.87, 4.12, 41.45], [-2.35, 6.27, 38.22], [-4.19, 6.81, 36.57], [-2.35, 6.27, 34.91], [-3.72, 4.91, 58.0], [-1.88, 4.37, 56.33], [-3.72, 4.91, 54.68], [-1.87, 4.38, 51.38], [-3.7, 4.92, 49.71], [-1.87, 4.38, 48.05], [-3.71, 4.91, 44.78], [-1.88, 4.37, 43.11], [-3.71, 4.91, 41.45], [-3.15, 3.11, 38.22], [-4.98, 3.65, 36.57], [-3.15, 3.11, 34.91], [-1.34, 2.54, 58.0], [0.49, 2.0, 56.33], [-1.35, 2.54, 54.68], [0.5, 2.01, 51.38], [-1.33, 2.54, 49.71], [0.5, 2.01, 48.05], [-1.34, 2.54, 44.78], [0.49, 2.0, 43.11], [-1.34, 2.54, 41.45], [-0.78, 0.75, 38.22], [1.34, 5.23, 36.57], [-0.77, 0.75, 34.91], [1.82, 3.33, 58.0], [-4.25, 6.74, 56.33], [1.82, 3.33, 54.68], [-4.24, 6.75, 51.38], [1.83, 3.33, 49.71], [-4.24, 6.75, 48.05], [1.82, 3.33, 44.78], [-4.25, 6.74, 43.11], [1.82, 3.33, 41.45], [-5.52, 5.48, 38.22], [0.55, 2.08, 36.57], [-5.51, 5.49, 34.91]], "relaxed_positions_A": [[-3.95, 5.93, 6.8], [-1.98, 3.95, 7.15], [-1.97, 3.95, 9.63], [-3.95, 5.93, 10.97], [-3.95, 3.95, 12.22], [-1.98, 5.93, 12.22], [-1.98, 3.95, 13.48], [-3.95, 5.93, 14.83], [-3.95, 5.93, 17.33], [-1.98, 3.95, 17.69], [-3.95, 5.93, 20.67], [-1.98, 3.95, 21.03], [-1.98, 3.95, 23.54], [-3.95, 5.93, 24.89], [-3.95, 3.95, 26.14], [-1.98, 5.93, 26.14], [-1.98, 3.95, 27.4], [-3.95, 5.93, 28.74], [-3.95, 5.93, 31.22], [-1.96, 3.96, 31.5], [0.0, 1.98, 6.8], [-5.93, 3.95, 7.15], [-5.93, 3.95, 9.63], [0.0, 1.98, 10.97], [0.0, 0.0, 12.22], [1.98, 1.98, 12.22], [-5.93, 3.95, 13.48], [0.0, 1.98, 14.83], [0.0, 1.98, 17.33], [-5.93, 3.95, 17.69], [0.0, 1.98, 20.67], [-5.93, 3.95, 21.03], [-5.93, 3.95, 23.54], [0.0, 1.98, 24.89], [0.0, 0.0, 26.14], [1.98, 1.98, 26.14], [-5.93, 3.95, 27.4], [-0.0, 1.97, 28.73], [0.01, 1.98, 31.22], [-5.93, 3.94, 31.5], [-3.95, 1.98, 6.8], [1.97, 3.95, 7.15], [1.98, 3.95, 9.63], [0.0, 5.93, 10.97], [0.0, 3.95, 12.22], [-1.98, 1.98, 12.22], [1.98, 3.95, 13.48], [0.0, 5.93, 14.83], [0.0, 5.93, 17.33], [1.98, 3.95, 17.69], [0.0, 5.93, 20.67], [1.98, 3.95, 21.03], [1.98, 3.95, 23.54], [0.0, 5.93, 24.89], [0.0, 3.95, 26.14], [-1.98, 1.98, 26.14], [1.98, 3.95, 27.4], [0.0, 5.93, 28.74], [-3.95, 1.97, 31.22], [1.95, 3.92, 31.5], [-0.57, 5.68, 58.09], [1.26, 5.15, 56.43], [-0.57, 5.68, 54.77], [1.28, 5.15, 51.47], [-0.56, 5.69, 49.8], [1.27, 5.15, 48.14], [-0.57, 5.68, 44.87], [1.27, 5.14, 43.2], [-0.57, 5.68, 41.54], [0.02, 3.9, 38.21], [-1.82, 4.43, 36.54], [0.02, 3.9, 34.88], [-6.89, 4.1, 58.09], [-5.06, 3.57, 56.43], [-6.89, 4.1, 54.77], [-5.05, 3.57, 51.47], [-6.88, 4.11, 49.8], [-5.05, 3.57, 48.14], [-6.89, 4.1, 44.87], [-5.06, 3.56, 43.2], [-6.89, 4.1, 41.54], [-2.35, 6.26, 38.2], [-4.18, 6.81, 36.54], [-2.35, 6.26, 34.88], [-3.73, 4.89, 58.09], [-1.9, 4.36, 56.43], [-3.73, 4.89, 54.77], [-1.89, 4.36, 51.47], [-3.72, 4.9, 49.8], [-1.89, 4.36, 48.14], [-3.73, 4.89, 44.87], [-1.9, 4.35, 43.2], [-3.73, 4.89, 41.54], [-3.14, 3.11, 38.2], [-4.98, 3.64, 36.54], [-3.15, 3.1, 34.88], [-1.36, 2.52, 58.09], [0.47, 1.99, 56.43], [-1.36, 2.52, 54.77], [0.49, 1.99, 51.47], [-1.35, 2.53, 49.8], [0.48, 1.99, 48.14], [-1.36, 2.52, 44.87], [0.48, 1.98, 43.2], [-1.36, 2.52, 41.54], [-0.77, 0.74, 38.21], [1.35, 5.22, 36.54], [-0.76, 0.74, 34.88], [1.8, 3.31, 58.09], [-4.27, 6.73, 56.43], [1.8, 3.31, 54.77], [-4.26, 6.73, 51.47], [1.81, 3.32, 49.8], [-4.26, 6.73, 48.14], [1.8, 3.31, 44.87], [-4.27, 6.72, 43.2], [1.8, 3.31, 41.54], [-5.51, 5.48, 38.21], [0.56, 2.07, 36.55], [-5.51, 5.48, 34.88]], "largest_force_eV_per_A": 0.022}, "notes_on_the_results": {"warnings": ["The joined cell has rearranged, moving an atom of Se in MoSe₂ by 1.8 Å, and another search could end elsewhere.", "Alone, the slab of MoSe₂ has rearranged, moving an atom of Se by 1.8 Å, much as in the joined cell. Its bare levels are that slab's, and the work is measured against it.", "The comparison with measurements had no search of the whole zone, and took every spin–orbit shift from r²SCAN, so it doesn't test how the edges of Bi₂OS₂ are found here."]}, "run_times": ["structure search with the learned potential PET-MAD and D3 (120 atoms): 131 s on 16 vCPUs (AMD EPYC).", "r²SCAN+rVV10 potentials and edges of a bulk crystal in our DFT code, 2 runs (6 to 10 atoms): 5 s each on 16 vCPUs (AMD EPYC).", "HSE06 band edges of a bulk crystal in our DFT code, 2 runs (6 to 10 atoms): 9 s each on 16 vCPUs (AMD EPYC).", "r²SCAN+rVV10 relaxation of a slab in our DFT code, 3 runs (60 to 120 atoms): 50 to 330 s each on 16 vCPUs (Intel Xeon).", "r²SCAN+rVV10 single point of a slab in our DFT code, 3 runs (60 to 120 atoms): 60 to 271 s each on 16 vCPUs (Intel Xeon).", "HSE06 band edges of Bi₂OS₂, at listed points and over the zone, in our DFT code (10 atoms): 23 s on 16 vCPUs (Intel Xeon).", "HSE06 band edges of Bi₂OS₂ over the zone, without and with spin–orbit coupling, each started from r²SCAN, in our DFT code (10 atoms): 63 s on 16 vCPUs (Intel Xeon).", "HSE06 band edges of MoSe₂, at listed points and over the zone, in our DFT code (6 atoms): 13 s on 16 vCPUs (AMD EPYC)."]}